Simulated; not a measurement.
{"formula": "Ba3NbP3O", "space_group": "Pnma", "property": "effective masses", "method": {"name": "r²SCAN+rVV10 without spin–orbit coupling or phonons, as the bare bands' conductivity masses, averaged over each edge's carriers at 300 K", "program": "The DFT code and BoltzTraP2 26.3.1", "known_error": "In our tests against HSE06 with spin–orbit coupling, r²SCAN's mean masses were 8% off for the electrons of 12 semiconductors and 13% off for the holes of nine, which were mostly too light."}, "notes": ["A carrier's mass is the harmonic mean over directions.", "The distance to the next band is the least at one k-point, among the states within 0.1 eV of the edge.", "Coordinates of k are in the reciprocal axes of the conventional cell.", "The remaining notes are on the crystal's structure and ground state.", "The gap in r²SCAN+rVV10 is typically 20 to 30% too narrow, by our tests."], "values": {"electron_mass_mₑ": 1.2, "electron_masses_by_direction_mₑ": {"along a": 0.82, "along b": 1.3, "along c": 1.7}, "electron_density_of_states_mass_mₑ": 2.5, "effective_density_of_conduction_states_at_300_K_per_cm3": 9.6e+19, "conduction_bottom_at": "near k = (0, 0.34, 0.17)", "distance_to_the_next_conduction_band_eV": 0.0, "hole_mass_mₑ": 1.0, "hole_masses_by_direction_mₑ": {"along c": 0.6, "along a": 0.97, "along b": 3.4}, "hole_density_of_states_mass_mₑ": 1.5, "effective_density_of_valence_states_at_300_K_per_cm3": 4.5e+19, "valence_top_at": "Γ", "distance_to_the_next_valence_band_eV": 0.0}, "structure": {"cell": {"a": 6.634, "b": 10.927, "c": 13.254}, "sites": [["Ba", "4c", 0.2242, 0.25, 0.1287], ["Ba", "8d", 0.2464, 0.5449, 0.3675], ["Nb", "4c", 0.1654, 0.25, 0.5458], ["P", "4c", 0.2262, 0.25, 0.3689], ["P", "8d", 0.2369, 0.5578, 0.1161], ["O", "4c", 0.3827, 0.25, 0.9465]], "relaxed_in": "r²SCAN+rVV10", "starting_structure": "a guess, made by putting other elements into another crystal's structure, and relaxing or resizing it with learned potentials"}, "ground_state": {"method": "r²SCAN+rVV10", "program": "dft", "energy_above_hull_meV_per_atom": 0, "magnetic_order": "none"}, "run_times": {"this_property": ["r²SCAN+rVV10 single point with band energies, 7 runs (32 atoms, 12 k-points): from 13 s (bands at 2 k-points) to 2.6 min (bands at 320 k-points) on 16 vCPUs (AMD EPYC), summing to 9.0 min.", "BoltzTraP2, band interpolation and Boltzmann transport (32 atoms, 16 bands, 600 irreducible k-points): 8 s on 4 vCPUs (AMD EPYC).", "Together these used 2.4 vCPU-hours."]}}